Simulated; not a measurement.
{"formula": "Gd5O4(TeO3)2I3", "space_group": "C2/m", "property": "refractive index and optical absorption", "method": {"name": "r²SCAN by independent particles, moved to HSE06's gap, without excitons, local fields, phonons or spin–orbit coupling", "program": "dft", "known_error": "We have no test on magnets, and in our tests on 54 other crystals with direct gaps over 1.2 eV, it missed the refractive index measured below the gap by 3% on average."}, "notes": ["In a magnet one shift for all transitions is crude, and those within an ion's own shell, which colour many such crystals, are missing. If p, d or f levels of Te and I form a band edge, spin–orbit coupling mixes them, which can brighten a weak or forbidden transition, though not one that parity forbids, and can shrink the spread between polarisations. r²SCAN misplaces the f levels of Gd, so the transitions from or to them are unreliable.", "Spin–orbit coupling, which is left out, narrows the band gap by an estimated 0.26 eV, and may move the onsets by as much.", "The onsets share the error of HSE06's gap. In our tests on 150 semiconductors to which it gave 1 to 4 eV, HSE06 missed the measured gap by 0.3 eV on average, and was up to about 1 eV too narrow in ionic ones.", "The remaining notes are on the crystal's structure and ground state.", "The gap in r²SCAN is typically 20 to 30% too narrow, by our tests.", "With spin–orbit coupling a gap in r²SCAN is usually too narrow, so it needn't be nearer the real one than the gap without.", "r²SCAN can choose the wrong magnetic order, or give one to a crystal that really has none."], "caution": "The crystal's structure or ground state is in some doubt; see the notes after the results.", "structure": {"cell": {"a": 12.627, "b": 5.599, "c": 10.915, "beta": 93.04}, "sites": [["Gd", "2a", 0, 0, 0], ["Gd", "4i", 0.2938, 0, 0.0921], ["Gd", "4i", 0.3905, 0, 0.7938], ["Te", "4i", 0.0781, 0, 0.7021], ["I", "2d", 0, 0.5, 0.5], ["I", "4i", 0.1897, 0, 0.3624], ["O", "4i", 0.2154, 0, 0.7693], ["O", "8j", 0.0404, 0.2442, 0.8137], ["O", "8j", 0.1471, 0.2506, 0.0515]], "relaxed_in": "r²SCAN", "starting_structure": "a guess, made by putting other elements into another crystal's structure, and relaxing or resizing it with learned potentials"}, "values": {"refractive_index_at_long_wavelengths": 2.16, "electronic_permittivity": 4.66, "refractive_index_at_589_nm": 2.24, "refractive_index_at_589_nm_by_polarisation": {"perpendicular to the ab plane": 2.19, "along b": 2.25, "along a": 2.28}, "birefringence_at_long_wavelengths": 0.078, "birefringence_at_589_nm": 0.095, "abbe_number": 19, "onset_of_direct_absorption_at_1_per_μm_eV": 3.66, "onset_above_band_gap_eV": 0.11, "onset_of_direct_absorption_at_10_per_μm_eV": 3.84, "direct_absorption_at_589_nm_per_μm": 0, "efficiency_of_an_ideal_solar_cell_0.5_μm_thick_by_direct_absorption_percent": 0.7}, "ground_state": {"method": "r²SCAN", "program": "dft", "energy_above_hull_meV_per_atom": 0, "magnetic_order": "antiferromagnetic", "kind_of_order_is_decided_in_this_method": false}, "notes_on_the_results": {"notes": ["Every transition is moved up by 0.61 eV, which makes the least direct gap 3.55 eV, as in HSE06. That is also its band gap.", "The transition across r²SCAN's least direct gap is forbidden or nearly so: its Kane energy 2|p|²/m is under 0.01 eV. The first transition at that point whose mean Kane energy is 1 eV or more lies 0.53 eV higher.", "Some polarisation reaches 1 per μm at 3.61 eV, and at 4.02 eV all of them do, a spread of 0.41 eV. The first polarisation lies along b and the last at 24° from c, 90° apart.", "Up to 11 eV, the mean ε₂, smoothed by 0.1 eV, has peaks of 4.5 at 5.0 eV, 5.7 at 8.2 eV and 5.7 at 9.6 eV.", "The remaining notes are on the crystal's structure and ground state.", "The magnetic order is undecided, since the lowest states are too close to rank with confidence.", "The ground state's band edges weren't searched for again with spin–orbit coupling, so its gap with that may be too wide."]}, "run_times": {"this_property": ["HSE06 single point with band energies (40 atoms, 10 k-points, bands at 7 k-points, spin-polarised): 97 s on 32 vCPUs (Intel Xeon).", "r²SCAN single point with independent-particle optics (40 atoms, 60 k-points, 502 bands, k·p interpolation between the k-points, spin-polarised): 6.0 min on 16 vCPUs (Intel Xeon).", "r²SCAN single point with independent-particle optics (40 atoms, 60 k-points, 1 k-point for the optics, 191 empty bands, spin-polarised): 5.3 min on 16 vCPUs (Intel Xeon).", "Together these used 3.9 vCPU-hours."]}}